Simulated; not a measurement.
{"property": "nucleation of a metal on a surface: a small cluster, flat against heaped", "metal": "W", "atoms": 4, "substrate": "Al(111)", "series": ["W clusters on Al(111), by the number of atoms", "Clusters of 4 atoms on Al(111), by the metal", "Clusters of 4 W atoms, by the substrate"], "slab": "The slab was cut from the bulk crystal, and its lowest 32 atoms are held. Its cell has 64 atoms.", "method": "Plane-wave PAW DFT, with a dipole correction, a 3×3 k-mesh and 0.15 eV of Gaussian smearing, from which the energies are extrapolated to none. r²SCAN+rVV10 (cutoff 450 eV) chose the structures. RPBE (420 eV) and PBEsol (420 eV) relaxed those again wherever they give a value, with no wider search. Each of these has its own lattice constant. In the DFT code each final energy had a search for lower electronic states with collinear spins, which doesn't try every magnetic order. There is no spin–orbit, zero-point or thermal term, and no vibrations were calculated. The free atom is in each method's lowest state, which needn't be the real atom's.", "search": "The learned potentials PET-MAD-S v1.6.0 and PET-OMat-S v1.0.0 (with D3) relaxed 200 random, grown and altered starts, and any that split or came within 4.3 Å of its periodic image was dropped. r²SCAN+rVV10 at 450 eV on a 2×2 k-mesh shifted off Γ began to relax 14 of their low structures, and went on with 8, of which 5 had the full settings. A potential also chose some of the relaxations' steps, but every structure here ends on DFT's own forces (at most 0.06 eV/Å, or 0.08 in the other relaxed methods).", "definitions": "A cluster is heaped if an atom sits on top of others, or stands over 1.2 Å above one and clearly further from the slab, so an upright one counts. Any other is called flat, and can be tilted, puckered or even three-dimensional. Either may be a saddle. One under which a bond of the slab has parted counts apart, as reacted. Reactions, alloying and defects weren't searched for. But for their difference, the energies are of the lower of flat and heaped, and a positive binding is a gain.", "known_errors": "This method missed our own marks against measurements. In r²SCAN+rVV10, dimers' binding on metals had a median error of 47% (0.09 eV; always guessing the measured median gives 34%), too strong in 6 of 14, with the right sign in 10 of 11 changes over 0.1 eV. Lone atoms' binding, nearly all on metals, had a median error of 26% (0.53 eV; always guessing the measured median gives 15%), too strong in 21 of 26, with the right sign in 48 of 62 changes over 0.1 eV. Whether the flat cluster of six is the lower gave the observed wetting in 50 of 59 pairs, and wrongly said 'wets' in 9 and 'does not wet' in 0, while guessing that metals alone are wetted gets 50. No nitride, silica or passivated face was among these. A search of twice the effort from another seed, on 25 random pairs of this sort, ended over 0.1 eV lower for 8 of 129 structures and as much higher for 1 (by at most 1.2 eV, or 11% of that one's binding against free atoms). It found 6 forms that the first hadn't, and missed 3. With a denser mesh (and a metal one layer thicker) or a wider sheet, the binding per atom of 12 clusters of four against free atoms moved by at most 0.09 eV (2%). Heaped less flat moved by at most 0.11 eV (10% of its mean size), but for one case whose new search missed the lowest heap, by 2.0 eV.", "doubts": ["Some of these results are doubtful; see the notes after them."], "energies_eV": {"heaped less flat, for the whole cluster (positive if flat is lower)": {"r²SCAN+rVV10": 1.04, "RPBE": 0.68, "PBEsol": 0.87}, "binding per atom, against lone adatoms": {"r²SCAN+rVV10": 1.98, "RPBE": 1.76, "PBEsol": 1.94}, "binding of the last atom, against a lone adatom": {"r²SCAN+rVV10": 2.46, "RPBE": 2.16, "PBEsol": 2.39}, "energy per atom over the bulk metal": {"r²SCAN+rVV10": 2.72, "RPBE": 2.28, "PBEsol": 2.54}, "binding per atom, against free atoms": {"r²SCAN+rVV10": 5.63, "RPBE": 5.38, "PBEsol": 6.6}}, "agreement_on_the_sign": {"heaped less flat, for the whole cluster (positive if flat is lower)": "all 3 methods agree", "binding per atom, against lone adatoms": "all 3 methods agree"}, "reacted_over_the_lowest_intact_in_r²SCAN+rVV10_eV": -4.39, "structures_in_r²SCAN+rVV10": {"surface_cell_ang": [[11.28, 0.0], [5.64, 9.77]], "flat": {"shape": "planar", "raised_atoms": 0, "distances_between_neighbours_ang": [2.4, 2.45, 2.47, 2.48, 2.88], "each_atom's_nearest_in_the_slab_ang": ["Al 2.54, Al 2.64", "Al 2.55, Al 2.72, Al 2.73", "Al 2.57, Al 2.64, Al 2.78, Al 2.85", "Al 2.58, Al 2.66, Al 2.78"], "heights_over_the_clean_slab's_highest_atom_but_H_ang": [1.92, 1.92, 1.9, 2.02], "largest_move_of_a_slab_atom_but_H_ang": 0.65, "atoms'_Hirshfeld_moments_muB": [0.4, 0.4, 0.6, 0.1], "moment_of_the_cell_muB": 1.6, "work_function_eV": 4.17, "binding_within_the_cluster_lifted_off_and_frozen_eV": 12.4, "binding_of_that_frozen_cluster_to_the_slab_eV": 10.12, "distance_to_its_periodic_image_ang": 7.6, "atoms_from_its_middle_ang": ["W 0.35 -1.39 -0.02", "W -0.38 1.40 -0.02", "W 1.92 0.54 -0.04", "W -1.89 -0.55 0.08"], "nearest_slab_atoms_ang": ["Al -0.97 -1.63 -2.17", "Al 0.63 0.72 -2.26", "Al -2.21 0.97 -1.99", "Al 3.61 0.89 -2.03", "Al 2.21 -1.52 -1.89", "Al -0.82 3.35 -1.88", "Al -3.64 -1.60 -1.81", "Al 1.93 3.08 -1.34", "Al 0.63 -3.86 -1.63"]}, "heaped": {"shape": "three-dimensional", "raised_atoms": 1, "distances_between_neighbours_ang": [2.35, 2.44, 2.47, 2.49, 2.73, 2.77], "each_atom's_nearest_in_the_slab_ang": ["Al 4.15", "Al 2.56, Al 2.66, Al 2.71", "Al 2.52, Al 2.64, Al 2.68", "Al 2.56, Al 2.64, Al 2.66"], "heights_over_the_clean_slab's_highest_atom_but_H_ang": [3.72, 1.92, 1.82, 1.8], "largest_move_of_a_slab_atom_but_H_ang": 0.49, "atoms'_Hirshfeld_moments_muB": [0.0, 0.2, 0.0, -0.2], "moment_of_the_cell_muB": 0.1, "work_function_eV": 3.93, "binding_within_the_cluster_lifted_off_and_frozen_eV": 12.36, "binding_of_that_frozen_cluster_to_the_slab_eV": 9.12, "distance_to_its_periodic_image_ang": 8.6, "atoms_from_its_middle_ang": ["W -0.10 -0.18 1.41", "W 1.39 0.60 -0.40", "W -0.30 -1.55 -0.49", "W -0.99 1.13 -0.51"], "nearest_slab_atoms_ang": ["Al -1.47 -0.56 -2.50", "Al 0.39 1.78 -2.57", "Al 1.54 -1.03 -2.37", "Al 0.24 -3.43 -2.28", "Al -2.87 1.71 -2.31", "Al 3.07 1.72 -2.20", "Al -2.47 -3.07 -1.90", "Al -1.22 3.87 -1.91"]}, "reacted": {"shape": "three-dimensional", "distances_between_neighbours_ang": [2.43, 2.43, 2.45, 2.92, 2.92, 3.23], "each_atom's_nearest_in_the_slab_ang": ["Al 2.70, Al 2.74, Al 2.74, Al 2.75, Al 2.76, Al 2.76", "Al 2.60, Al 2.71, Al 2.73", "Al 2.66, Al 2.71, Al 2.74, Al 2.74, Al 2.74, Al 2.74", "Al 2.57, Al 2.59, Al 2.87"], "heights_over_the_clean_slab's_highest_atom_but_H_ang": [-0.09, 1.88, -0.15, 1.9], "slab_bonds_parted": {"Al–Al": 28}, "largest_move_of_a_slab_atom_but_H_ang": 4.05, "atoms'_Hirshfeld_moments_muB": [0.0, 0.0, 0.0, 0.0], "moment_of_the_cell_muB": 0.0, "work_function_eV": 4.12, "distance_to_its_periodic_image_ang": 8.4, "atoms_from_its_middle_ang": ["W -0.84 -1.33 -0.97", "W 0.57 -0.98 0.99", "W 0.78 1.11 -1.04", "W -0.52 1.20 1.02"], "nearest_slab_atoms_ang": ["Al -2.23 1.06 -0.90", "Al -2.14 -0.79 1.33", "Al 2.08 -1.21 -1.11", "Al 2.90 -2.34 1.10", "Al 0.66 2.72 -3.21", "Al 3.52 1.16 -0.89", "Al 2.13 0.32 -3.28", "Al -0.72 0.29 -3.18", "Al 2.13 3.49 -0.92", "Al -2.16 -2.17 -3.22", "Al -0.67 3.42 -0.80", "Al -2.08 -3.78 -0.98", "Al 0.72 -3.59 -0.67", "Al 0.62 -2.21 -3.19", "Al -3.64 -1.42 -0.81"]}}, "lone_adatom": {"binding_against_the_free_atom_eV": {"r²SCAN+rVV10": 3.65, "RPBE": 3.62, "PBEsol": 4.66}, "in_r²SCAN+rVV10": {"each_atom's_nearest_in_the_slab_ang": ["Al 2.45, Al 2.45, Al 2.62, Al 2.71"], "heights_over_the_clean_slab's_highest_atom_but_H_ang": [1.68], "largest_move_of_a_slab_atom_but_H_ang": 0.4, "atoms'_Hirshfeld_moments_muB": [1.8], "moment_of_the_cell_muB": 1.8, "work_function_eV": 3.94}}, "free_atom's_unpaired_electrons": {"r²SCAN+rVV10": 6.0, "RPBE": 6.0, "PBEsol": 6.0}, "bulk_metal_cohesive_energy_eV": {"r²SCAN+rVV10": 8.35, "RPBE": 7.65, "PBEsol": 9.14}, "clean_slab_in_r²SCAN+rVV10": {"work_function_eV": 4.14}, "other_runs": "Those of the lone adatom, the clean slab and the other references are in this pair's record of two atoms, and each smaller cluster's in its own.", "notes_on_the_results": {"doubts": ["With 4 W a reacted structure lies lower in r²SCAN+rVV10, so the intact ones that the energies use are only metastable."]}, "run_times": ["search for a cluster's structures on the learned potential PET-MAD-S v1.6.0 (68 atoms): 368 s on 8 vCPUs (Intel Xeon).", "search for a cluster's structures on the learned potential PET-OMat-S v1.0.0 (68 atoms): 367 s on 8 vCPUs (AMD EPYC).", "r²SCAN+rVV10 points of a first look at a cluster (first steps chosen on PET-MAD-S v1.6.0, corrected to them), in the DFT code, 9 runs (68 atoms): 179 to 373 s each on 8 vCPUs (AMD EPYC 9755, Intel Xeon).", "r²SCAN+rVV10 points of a first look at a cluster (first steps chosen on PET-OMat-S v1.0.0, corrected to them), in the DFT code, 5 runs (68 atoms): 142 to 535 s each on 8 vCPUs (AMD EPYC 9755, Intel Xeon).", "r²SCAN+rVV10 points that relax a cluster (first steps chosen on PET-MAD-S v1.6.0, corrected to them), in the DFT code, 4 runs (68 atoms): 200 to 1,058 s each on 8 vCPUs (AMD EPYC 9755, Intel Xeon).", "r²SCAN+rVV10 points that relax a cluster, with the search for lower states (first steps chosen on PET-MAD-S v1.6.0, corrected to them), in the DFT code, 4 runs (68 atoms): 481 to 1,169 s each on 16 vCPUs (AMD EPYC, Intel Xeon).", "r²SCAN+rVV10 points that relax a cluster, with the search for lower states (first steps chosen on PET-OMat-S v1.0.0, corrected to them), in the DFT code (68 atoms): 370 s on 16 vCPUs (AMD EPYC 9755).", "RPBE points that relax a cluster, with the search for lower states (first steps chosen on PET-MAD-S v1.6.0, corrected to them), in the DFT code, 2 runs (68 atoms): 501 to 716 s each on 16 vCPUs (AMD EPYC, Intel Xeon).", "PBEsol points that relax a cluster, with the search for lower states (first steps chosen on PET-MAD-S v1.6.0, corrected to them), in the DFT code, 2 runs (68 atoms): 901 to 1,009 s each on 16 vCPUs (Intel Xeon).", "r²SCAN+rVV10 single points of a cluster lifted off its slab, with the search for lower states, in the DFT code, 2 runs (4 atoms): 482 to 578 s each on 8 vCPUs (Intel Xeon)."]}